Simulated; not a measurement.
{"property": "energy of slip along a plane", "host": "RuGa", "host_structure": "B2", "slip": "slip by 1/2[1 1 -1] on (1 1 2)", "series": ["The slip by 1/2[1 1 -1] on (1 1 2) in B2 crystals", "Slip in B2 RuGa"], "definition": "It's the generalised stacking-fault energy: the excess over the perfect crystal, for each unit of area, as the crystal above a plane slips on that below. Its highest value is the unstable fault energy, and isn't a dislocation's Peierls barrier. On the straight path the atoms and the cell relax only along the normal. No atom relaxes along the vector, and the plane keeps its smallest cell, so a lower route may exist.", "method": "r²SCAN, with plane waves and PAW, in a leaning periodic cell of 36 atoms with no vacuum, and one slip plane in its 22 Å. The learned potential PET-MAD mapped 99 shifts, up to 0.9 Å to either side of the straight path. It found no route over 4% lower, and r²SCAN's top fell by under 2% when it was shaken and freed sideways. The plane waves faded out smoothly about a cutoff of 450 eV, with Gaussian smearing of 0.2 eV, and energies are taken to zero width. It was relaxed on 8×7×2 k-points, and its energy is on 13×11×2. The DFT code's search for lower electronic states ran on each final structure, on the coarser mesh, and included magnetic ones. PBEsol, RPBE and LDA repeated the highest points and the end as single points on r²SCAN's structures, at 360, 360 and 360 eV. The structures were scaled by 0.997 for PBEsol, 1.017 for RPBE and 0.989 for LDA, which brings the pure host to that functional's own volume. There is no spin–orbit coupling, and no vibration or temperature. Neighbours are listed out to 3.17 Å, or to 1.22 times the nearest one's distance if that is more.", "known_errors": "The energy of slip hasn't been checked against measurements. Cells half as long again moved six curves' tops by 0.3% on average. A search on a wider grid, with about four times the points, found no lower unbroken path for any of 20 curves drawn at random.", "geometry_r2SCAN": {"vector_in_the_printed_cells_ang": [0.0, -2.597, 0.0], "its_length_ang": 2.597, "gap_between_the_atomic_planes_ang": 1.224}, "straight_path": {"highest_energy_mJ_per_m2": {"r2SCAN": 928, "PBEsol": 902, "RPBE": 789, "LDA": 949}, "agreement": "The methods agree on the sign. They span 160, or 18% of their mean size.", "its_share_of_the_vector": 0.98, "steepest_slope_r2SCAN_GPa": 12.65, "curve_r2SCAN": {"share_of_the_vector": [0.1, 0.2, 0.3, 0.4, 0.5, 0.6, 0.7, 0.8, 0.9, 0.98, 1.0], "energy_mJ_per_m2": [125, 426, 720, 868, 906, 883, 852, 866, 910, 928, 926], "restoring_stress_GPa": [9.29, 12.62, 9.03, 3.33, -0.13, -1.62, -0.35, 1.6, 1.72, -0.01, -0.67], "expansion_along_the_normal_ang": [0.01, 0.08, 0.17, 0.24, 0.26, 0.26, 0.25, 0.24, 0.22, 0.2, 0.19], "shortest_distance_across_the_plane_ang": ["Ru–Ga 2.54", "Ga–Ru 2.54", "Ru–Ga 2.55", "Ga–Ru 2.58", "Ga–Ru 2.60", "Ru–Ga 2.64", "Ru–Ru 2.65", "Ru–Ru 2.65", "Ru–Ru 2.66", "Ru–Ru 2.67", "Ru–Ru 2.68"]}, "at_the_highest_point_r2SCAN": {"on_the_coarser_mesh_mJ_per_m2": 936, "nearest_inequivalent_atoms": [{"element": "Ga", "height_ang": -3.18, "neighbours_ang": "1 Ru at 2.570, 2 Ru at 2.592, 2 Ru at 2.598, 1 Ru at 2.634, 2 Ru at 2.652, 1 Ga at 2.971, 4 Ga at 2.986, 1 Ga at 3.024", "bader_charge_e": 0.54}, {"element": "Ru", "height_ang": -3.12, "neighbours_ang": "2 Ga at 2.556, 1 Ga at 2.569, 2 Ga at 2.598, 2 Ga at 2.609, 1 Ga at 2.622, 1 Ru at 2.981, 4 Ru at 3.021, 1 Ru at 3.025", "bader_charge_e": -0.56}, {"element": "Ga", "height_ang": -1.99, "neighbours_ang": "3 Ru at 2.557, 2 Ru at 2.601, 2 Ru at 2.630, 1 Ga at 2.818, 1 Ga at 2.947, 2 Ga at 2.987, 2 Ga at 3.024", "bader_charge_e": 0.48}, {"element": "Ru", "height_ang": -1.84, "neighbours_ang": "2 Ga at 2.559, 2 Ga at 2.601, 2 Ga at 2.652, 1 Ga at 2.671, 1 Ru at 2.674, 2 Ru at 2.969, 2 Ru at 3.021, 1 Ru at 3.083, 1 Ga at 3.117", "bader_charge_e": -0.49}, {"element": "Ga", "height_ang": -0.7, "neighbours_ang": "2 Ru at 2.559, 1 Ru at 2.569, 2 Ru at 2.597, 2 Ga at 2.709, 1 Ga at 2.818, 3 Ga at 3.024, 2 Ru at 3.048, 1 Ru at 3.117", "bader_charge_e": 0.43}, {"element": "Ru", "height_ang": -0.69, "neighbours_ang": "2 Ga at 2.597, 3 Ga at 2.631, 1 Ru at 2.674, 2 Ru at 2.700, 2 Ru at 2.969, 1 Ru at 2.981, 2 Ga at 3.048", "bader_charge_e": -0.37}], "cell_ang": [[4.241, 0.0, 0.0], [0.0, 5.194, 0.0], [0.0, -2.545, 22.232]], "atoms_ang": ["Ru 2.120 3.463 0.527", "Ga 2.120 0.866 0.526", "Ru 0.000 1.731 1.749", "Ga 0.000 4.328 1.752", "Ru 2.120 0.000 2.971", "Ga 2.120 2.597 2.977", "Ru 0.000 3.463 4.205", "Ga 0.000 0.866 4.194", "Ru 2.120 1.731 5.425", "Ga 2.120 4.328 5.430", "Ru 0.000 0.000 6.631", "Ga 0.000 2.597 6.655", "Ru 2.120 3.463 7.905", "Ga 2.120 0.866 7.844", "Ru 0.000 1.731 9.181", "Ga 0.000 -0.866 9.039", "Ru 2.120 0.000 10.332", "Ga 2.120 2.597 10.323", "Ru 0.000 0.918 11.729", "Ga 0.000 3.515 11.738", "Ru 2.120 -0.814 12.880", "Ga 2.120 1.783 13.022", "Ru 0.000 2.649 14.156", "Ga 0.000 0.052 14.217", "Ru 2.120 0.918 15.430", "Ga 2.120 -1.679 15.406", "Ru 0.000 -0.814 16.636", "Ga 0.000 1.783 16.631", "Ru 2.120 2.649 17.856", "Ga 2.120 0.052 17.867", "Ru 0.000 0.918 19.090", "Ga 0.000 -1.679 19.084", "Ru 2.120 -0.814 20.312", "Ga 2.120 1.783 20.309", "Ru 0.000 2.649 21.534", "Ga 0.000 0.052 21.535"]}}, "energy_at_the_straight_path's_end_mJ_per_m2": {"r2SCAN": 926, "PBEsol": 902, "RPBE": 788, "LDA": 949}, "perfect_crystal_r2SCAN": {"space_group": "Pm-3m (221)", "unstrained_cell_to_which_the_indices_refer": {"a_ang": 2.999, "b_ang": 2.999, "c_ang": 2.999, "alpha": 90.0, "beta": 90.0, "gamma": 90.0}, "bulk_modulus_at_fixed_shape_and_sites_GPa": 225, "atoms": [{"element": "Ru", "neighbours_ang": "8 Ga at 2.597, 6 Ru at 2.999", "bader_charge_e": -0.55}, {"element": "Ga", "neighbours_ang": "8 Ru at 2.597, 6 Ga at 2.999", "bader_charge_e": 0.55}]}, "run_times": ["r²SCAN relaxation of the perfect crystal, in the DFT code (2 atoms): 16 s on 8 vCPUs (AMD EPYC).", "a search of paths of slip on the learned potential PET-MAD (22 atoms): 35 s on 16 vCPUs (Intel Xeon).", "r²SCAN single points of the perfect crystal, in the DFT code (36 atoms): 734 s on 8 vCPUs (Intel Xeon).", "r²SCAN relaxations and single points along a slip, in the DFT code, 12 runs (36 atoms): 370 to 1,138 s each on 16 vCPUs (AMD EPYC 9755, Intel Xeon 6975P-C).", "PBEsol search for the perfect crystal's volume, in the DFT code (2 atoms): 5 s on 8 vCPUs (AMD EPYC).", "PBEsol single points on r²SCAN's structures, in the DFT code (36 atoms): 549 s on 16 vCPUs (AMD EPYC 9755).", "RPBE search for the perfect crystal's volume, in the DFT code (2 atoms): 6 s on 8 vCPUs (AMD EPYC).", "RPBE single points on r²SCAN's structures, in the DFT code (36 atoms): 710 s on 16 vCPUs (AMD EPYC 9755).", "LDA search for the perfect crystal's volume, in the DFT code (2 atoms): 4 s on 8 vCPUs (AMD EPYC).", "LDA single points on r²SCAN's structures, in the DFT code (36 atoms): 710 s on 16 vCPUs (AMD EPYC 9755)."]}